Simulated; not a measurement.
{"step": "RuCl(CO)2* → Ru(CO)2* + Cl*", "face": "RuAl(110)", "method": "r²SCAN+rVV10 single points in two plane-wave PAW programs, our DFT code and VASP 6.6.1 (at 600 eV, mostly on its GW or hard potentials, with real-space projectors and from a rough start in RPBE), on a saddle and the minima on its two sides, as rev-vdW-DF2 made them from a learned potential's path. They share the slab of 64 atoms, the k-mesh and the smearing. Both values are without spin, so that they can be compared. rev-vdW-DF2 found no moment at the saddle, though r²SCAN may have a lower, magnetic state. The minima needn't be the lowest states of the reactants and products, and a star marks what is adsorbed. This tests the programs, and says nothing of the functional's own error.", "bonded": {"before": "Ru to 2 Al and 2 Ru; C to 1 Al and 2 Ru (×2); O to 1 Ru; Cl to 2 Ru", "top": "Ru to 2 Al and 2 Ru; C to 1 Al and 2 Ru (×2); O to 1 Ru; Cl to 1 Ru", "after": "Ru to 2 Al and 2 Ru; C to 1 Al and 2 Ru (×2); O to 1 Ru; Cl to 1 Al and 2 Ru"}, "top_above_the_minimum_before_it_eV": {"our DFT code": 0.239, "VASP": 0.24, "difference": "0.001 eV, 0.4% of their mean size"}, "top_above_the_minimum_after_it_eV": {"our DFT code": 0.493, "VASP": 0.496, "difference": "0.003 eV, 0.6% of their mean size"}, "run_times": ["r²SCAN+rVV10 single point on a slab in our DFT code, with a search for lower electronic states, 3 runs (70 atoms): 139 to 278 s each on 16 vCPUs (Intel Xeon)."]}